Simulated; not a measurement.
{"formula": "Cs2LiLuAs2", "space_group": "Ibam", "property": "effective masses", "method": {"name": "r²SCAN+rVV10 without spin–orbit coupling or phonons, as the bare bands' conductivity masses, averaged over each edge's carriers at 300 K", "program": "The DFT code and BoltzTraP2 26.3.1", "known_error": "In our tests against HSE06 with spin–orbit coupling, r²SCAN's mean masses were 8% off for the electrons of 12 semiconductors and 13% off for the holes of nine, which were mostly too light."}, "notes": ["A carrier's mass is the harmonic mean over directions.", "The distance to the next band is the least at one k-point, among the states within 0.1 eV of the edge.", "Coordinates of k are in the reciprocal axes of the conventional cell.", "The remaining notes are on the crystal's structure and ground state.", "The gap in r²SCAN+rVV10 is typically 20 to 30% too narrow, by our tests."], "values": {"electron_mass_mₑ": 0.57, "electron_masses_by_direction_mₑ": {"along c": 0.39, "along a": 0.57, "along b": 1.1}, "electron_density_of_states_mass_mₑ": 0.6, "effective_density_of_conduction_states_at_300_K_per_cm3": 1.2e+19, "conduction_bottom_at": "Γ", "distance_to_the_next_conduction_band_eV": 0.43, "hole_mass_mₑ": 0.97, "hole_masses_by_direction_mₑ": {"along a": 0.55, "along c": 0.82, "along b": 18}, "hole_density_of_states_mass_mₑ": 1.8, "effective_density_of_valence_states_at_300_K_per_cm3": 6.2e+19, "valence_top_at": "near k = (0.5, 0, 0)", "distance_to_the_next_valence_band_eV": 0.53}, "structure": {"cell": {"a": 6.831, "b": 16.35, "c": 6.894}, "sites": [["Cs", "8j", 0.212, 0.182, 0], ["Li", "4a", 0, 0, 0.25], ["Lu", "4b", 0.5, 0, 0.25], ["As", "8j", 0.2388, 0.4149, 0]], "relaxed_in": "r²SCAN+rVV10", "starting_structure": "a guess, made by putting other elements into another crystal's structure, and relaxing or resizing it with learned potentials"}, "ground_state": {"method": "r²SCAN+rVV10", "program": "dft", "energy_above_hull_meV_per_atom": 0, "magnetic_order": "none"}, "run_times": {"this_property": ["r²SCAN+rVV10 single point with band energies, 6 runs (12 atoms, 32 k-points): from 6 s (bands at 31 k-points) to 40 s (bands at 320 k-points) on 16 vCPUs (Intel Xeon), summing to 1.8 min.", "BoltzTraP2, band interpolation and Boltzmann transport (12 atoms, 3 bands, 418 irreducible k-points): 8 s on 4 vCPUs (AMD EPYC).", "Together these used 29 vCPU-minutes."]}}